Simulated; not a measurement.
{"series": "Paramagnetic defects on a site of Al in α-Al₂O₃, at the charge -3", "what_changes": "what is there (a small v is a vacancy)", "about": "These values are gathered from the members' own records, and the series may have further members that aren't given here. A pair of members is compared in the methods that have both. The methods disagree on it if two put it in opposite orders, each by more than any stated margin, and it's otherwise too close to tell if one is within that margin. Signs are counted likewise. A percentage is null where the mean size is within the margin. Agreement between methods doesn't show that they're right.", "quantities": [{"quantity": "the principal hyperfine coupling of ²⁷Al, for the shell and along the axis where it's largest in HSE06, in MHz", "methods_and_checks": ["These are calculated by DFT in VASP, in HSE06, a dielectric-dependent PBE0, r²SCAN and PBEsol, all at HSE06's static structure, with no spin–orbit coupling. Even in the hybrids, a small isotropic part can be off by tens of per cent or more for that reason, as each record's tests on radicals show. Each cell has one k-point. For the same spin density a coupling goes as 1/S. Against measured couplings, HSE06's median error in size was 7% for nuclei other than transition-metal guests' own, which passed our check, and 39% for those, which missed it: d³ and d⁵ ions were too small, and the d⁷ and d⁸ ions of Co, Ni and Cu too large."], "members": [{"member": "As_Al, S = 1/2", "note": "never the lowest charge", "HSE06": 27.8, "DD-PBE0": 24.4, "r²SCAN": 30.3, "PBEsol": 46.0}, {"member": "Ir_Al, S = 1/2", "note": "the PAW file's error in its metal's a is large; never the lowest charge", "HSE06": 36.5, "DD-PBE0": 37.0, "r²SCAN": 36.0, "PBEsol": 37.1}, {"member": "P_Al, S = 1/2", "note": "never the lowest charge", "HSE06": -25.7, "DD-PBE0": -26.3, "r²SCAN": -26.9, "PBEsol": -23.2}, {"member": "Rh_Al, S = 1/2", "note": "never the lowest charge", "HSE06": -59.1, "DD-PBE0": -67.4, "r²SCAN": -70.0, "PBEsol": -34.5}, {"member": "Sb_Al, S = 1/2", "note": "never the lowest charge", "HSE06": 114.0, "DD-PBE0": 108.0, "r²SCAN": 122.0, "PBEsol": 138.0}, {"member": "Ta_Al, S = 1/2", "note": "the PAW file's error in its metal's a is large; never the lowest charge", "HSE06": 82.2, "DD-PBE0": 79.4, "r²SCAN": 96.5, "PBEsol": 103.0}], "agreement": {"margin": 1.0, "all methods": {"on_each_member's_sign": {"agree": 6, "disagree": 0}, "on_each_pair's_order": {"agree": 14, "disagree": 1}}, "DD-PBE0 against HSE06": {"on_each_member's_sign": {"agree": 6, "disagree": 0}, "on_each_pair's_order": {"agree": 15, "disagree": 0}, "mean_difference": -3.43, "mean_absolute_difference_as_percent_of_the_mean_size": 6.3, "mean_absolute_difference_in_changes_between_members_as_percent_of_their_mean_size": 5.1}, "r²SCAN against HSE06": {"on_each_member's_sign": {"agree": 6, "disagree": 0}, "on_each_pair's_order": {"agree": 15, "disagree": 0}, "mean_difference": 2.03, "mean_absolute_difference_as_percent_of_the_mean_size": 10.8, "mean_absolute_difference_in_changes_between_members_as_percent_of_their_mean_size": 13.1}, "PBEsol against HSE06": {"on_each_member's_sign": {"agree": 6, "disagree": 0}, "on_each_pair's_order": {"agree": 14, "disagree": 1}, "mean_difference": 15.1, "mean_absolute_difference_as_percent_of_the_mean_size": 26.3, "mean_absolute_difference_in_changes_between_members_as_percent_of_their_mean_size": 15.6}}}, {"quantity": "the principal hyperfine coupling of ¹⁷O, for the shell and along the axis where it's largest in HSE06, in MHz", "methods_and_checks": ["These are calculated by DFT in VASP, in HSE06, a dielectric-dependent PBE0, r²SCAN and PBEsol, all at HSE06's static structure, with no spin–orbit coupling. Even in the hybrids, a small isotropic part can be off by tens of per cent or more for that reason, as each record's tests on radicals show. Each cell has one k-point. For the same spin density a coupling goes as 1/S. Against measured couplings, HSE06's median error in size was 7% for nuclei other than transition-metal guests' own, which passed our check, and 39% for those, which missed it: d³ and d⁵ ions were too small, and the d⁷ and d⁸ ions of Co, Ni and Cu too large."], "members": [{"member": "As_Al, S = 1/2", "note": "never the lowest charge", "HSE06": -129.0, "DD-PBE0": -130.0, "r²SCAN": -134.0, "PBEsol": -124.0}, {"member": "Ir_Al, S = 1/2", "note": "the PAW file's error in its metal's a is large; never the lowest charge", "HSE06": -111.0, "DD-PBE0": -110.0, "r²SCAN": -118.0, "PBEsol": -113.0}, {"member": "P_Al, S = 1/2", "note": "never the lowest charge", "HSE06": -104.0, "DD-PBE0": -105.0, "r²SCAN": -107.0, "PBEsol": -102.0}, {"member": "Rh_Al, S = 1/2", "note": "never the lowest charge", "HSE06": -60.8, "DD-PBE0": -60.1, "r²SCAN": -66.8, "PBEsol": -63.0}, {"member": "Sb_Al, S = 1/2", "note": "never the lowest charge", "HSE06": -148.0, "DD-PBE0": -150.0, "r²SCAN": -150.0, "PBEsol": -140.0}, {"member": "Ta_Al, S = 1/2", "note": "the PAW file's error in its metal's a is large; never the lowest charge", "HSE06": -28.8, "DD-PBE0": -28.8, "r²SCAN": -37.1, "PBEsol": -28.5}], "agreement": {"margin": 1.0, "all methods": {"on_each_member's_sign": {"agree": 6, "disagree": 0}, "on_each_pair's_order": {"agree": 15, "disagree": 0}}, "DD-PBE0 against HSE06": {"on_each_member's_sign": {"agree": 6, "disagree": 0}, "on_each_pair's_order": {"agree": 15, "disagree": 0}, "mean_difference": -0.383, "mean_absolute_difference_as_percent_of_the_mean_size": 1.0, "mean_absolute_difference_in_changes_between_members_as_percent_of_their_mean_size": 2.6}, "r²SCAN against HSE06": {"on_each_member's_sign": {"agree": 6, "disagree": 0}, "on_each_pair's_order": {"agree": 15, "disagree": 0}, "mean_difference": -5.22, "mean_absolute_difference_as_percent_of_the_mean_size": 5.4, "mean_absolute_difference_in_changes_between_members_as_percent_of_their_mean_size": 5.5}, "PBEsol against HSE06": {"on_each_member's_sign": {"agree": 6, "disagree": 0}, "on_each_pair's_order": {"agree": 15, "disagree": 0}, "mean_difference": 1.85, "mean_absolute_difference_as_percent_of_the_mean_size": 3.4, "mean_absolute_difference_in_changes_between_members_as_percent_of_their_mean_size": 9.1}}}]}